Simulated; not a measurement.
{"property": "how strain changes a point defect's energies", "host": "zircon-type HfSiO4", "formula": "HfSiO4", "defect": "N on a site of O paired with N on a site of O", "symbol": "N_O–N_O", "method": "Plane-wave PAW DFT, in a supercell of 180 sites with one k-point away from Γ, Gaussian smearing of 0.01 eV and no symmetry, at 0 K and without vibrations, dispersion or spin–orbit coupling. Each charge starts from its own lowest site, structure and spin, which a search of many sites, rebonded shapes and random moves had found in r²SCAN and HSE06, without strain and with an older build. HSE06 relaxed the atoms to 0.005 eV/Å without strain, and to 0.01 at each strain of the series. DD-r²SCAN and r²SCAN each moved the atoms again, without strain. Each method has its own lattice and elastic constants, and its cutoff's middle is 510 eV in HSE06, 570 eV in DD-r²SCAN and 570 eV in r²SCAN. DD-r²SCAN is a dielectric-dependent global hybrid on r²SCAN, whose 26.9% of exact exchange is the inverse of r²SCAN's optical permittivity. Each relaxed cell was searched for lower electronic states. A strained one starts from the unstrained structure and magnetic order, so another form may come lower under strain. Dipoles come from the stress less the perfect supercell's, averaged over the defect's own symmetry. Charged formation energies have Kumagai and Oba's correction, with r²SCAN's static permittivity and its slope in the strain. Their dipoles take the band edge's own slope, in place of the program's estimated offset.", "known_error": "Against measurements, and as a share of their mean size, HSE06 missed the volumes of 12 dopants in Si, Ge, GaAs and diamond by 20% on average, the pressure shifts of 16 levels in Si, Ge, GaAs and InP by 19%, and the traceless dipoles of 6 defects in Si and diamond by 26%, with every clear sign right. Most of those levels' shifts are largely the band's own. No other host was checked, and so no oxide or nitride.", "definitions": "Strain and stress are positive in tension. The conventional cell's a lies along x and its b in the plane of x and y, and tensors are listed as xx, yy, zz, yz, xz and xy. The elastic dipole is minus the formation energy's slope in the strain, with the atoms' chemical potentials fixed. The relaxation volume is that energy's slope in the pressure, where 1 Å³ is 6.24 meV/GPa. It's the crystal's change of volume at a fixed number of sites. An atom's listed neighbours are only its nearest, and may leave out bonds that are over about a tenth longer. A charged defect's values depend on where its electrons go, and have the Fermi level tied to the valence band's top unless they name the conduction band. Where a strain splits either edge, dipoles and slopes take its mean, while the series takes the highest valence state and the lowest conduction one. Under biaxial strain the crystal is a film on the named plane with a free face, and under uniaxial stress a bar along the named direction with free sides, both by linear elasticity. Slopes are for the printed orientation under each equivalent plane or direction. The series takes at each sign the one that lowers the energy most, as if the defect could turn. Each charge is oriented and turned by itself, so the difference of two charges' printed slopes needn't be a level's. The values hold only for the printed form and its copies under the host's symmetry. Any form on an unlike site or along an unlike bond wasn't strained, though it can lie close in energy and have slopes of the other sign.", "notes": ["At the charge -2: In the search this pair lay above its separated parts at every Fermi level, so it isn't bound, and would last only while they can't move.", "By the search it can also take the charge +1, +2 and +3, at which it wasn't strained."], "host_crystal": {"space_group": "I4_1/amd", "a_b_c_Å": {"HSE06": [6.591, 6.591, 5.958], "DD-r²SCAN": [6.552, 6.552, 5.937], "r²SCAN": [6.581, 6.581, 5.971]}, "volume_per_atom_Å3": {"HSE06": 10.78, "DD-r²SCAN": 10.62, "r²SCAN": 10.78}, "bulk_modulus_GPa": {"HSE06": 231, "DD-r²SCAN": 248, "r²SCAN": 235}, "elastic_constants_in_HSE06_GPa": {"C11": 438, "C12": 66, "C13": 155, "C33": 507, "C44": 116, "C66": 53}, "band_gap_eV": {"HSE06": 7.24, "DD-r²SCAN": 8.67, "r²SCAN": 5.99}, "gap_under_pressure_meV_per_GPa": {"HSE06": 24.6, "DD-r²SCAN": 24.3, "r²SCAN": 24.8}, "dipole_to_add_per_unit_charge_for_the_conduction_band_in_HSE06_eV": [5.8, 5.8, 5.3, 0.0, 0.0, 0.0]}, "states": [{"charge": 0, "net_spin_μB": 0, "structure_in_HSE06": {"point_group_within_0.1_Å": "1", "in_words": "One N has 1 N at 1.51 Å, 1 Si at 1.69 Å and 1 Hf at 2.05 Å, and lies 0.85 Å from a site of O, which in the perfect crystal has 3 neighbours at a mean 2.00 Å. One N has 1 N at 1.51 Å, 1 Si at 1.73 Å and 2 Hf at 2.22 to 2.24 Å, and lies 0.55 Å from a site of O, which in the perfect crystal has 3 neighbours at a mean 2.00 Å.", "nearest_atoms_Å": ["N 0.32 -0.55 -0.40", "N -0.32 0.55 0.40", "Si 0.66 -2.08 0.23", "Si 0.85 0.98 1.60", "Hf 0.80 1.17 -1.42", "Hf -2.49 1.03 0.08"]}, "Bader_charges_and_volumes_in_HSE06": "N -1.42 e and 13.2 Å³; N -1.40 e and 12.3 Å³; the perfect host's Hf +2.85 e and 9.4 Å³; the perfect host's O -1.54 e and 13.1 Å³; the perfect host's Si +3.30 e and 2.8 Å³", "elastic_dipole_eV": {"HSE06": [3.4, -1.6, 8.3, -4.3, 1.3, 3.3], "DD-r²SCAN": [3.4, -2.0, 8.4, -4.8, 1.4, 3.5], "r²SCAN": [3.4, -1.8, 8.1, -4.5, 1.4, 3.4]}, "relaxation_volume_Å3": {"HSE06": 1.7, "DD-r²SCAN": 1.6, "r²SCAN": 1.7}, "slopes_of_the_formation_energy": {"meV_per_%_of_biaxial_strain": {"(0 0 1)": {"HSE06": 33, "DD-r²SCAN": 37, "r²SCAN": 34}}, "meV_per_%_of_strain_under_uniaxial_stress": {"[1 0 0]": {"HSE06": -10, "DD-r²SCAN": -11, "r²SCAN": -11}, "[0 1 0]": {"HSE06": 42, "DD-r²SCAN": 46, "r²SCAN": 44}}}}, {"charge": -2, "net_spin_μB": 0, "structure_in_HSE06": {"point_group_within_0.1_Å": "2", "in_words": "One N has 1 Si at 1.64 Å and 2 Hf at 2.05 to 2.11 Å, and lies on a site of O, which in the perfect crystal has 3 neighbours at a mean 2.00 Å. A second has the same distances.", "nearest_atoms_Å": ["N -1.05 -1.05 -0.38", "N 1.05 1.06 0.37", "Si 2.25 1.04 1.49", "Si -1.03 -2.25 -1.49", "Hf -0.95 0.96 0.00", "Hf -1.03 -2.19 1.40", "Hf 2.19 1.03 -1.40"]}, "Bader_charges_and_volumes_in_HSE06": "N -2.00 e and 15.0 Å³; N -2.00 e and 15.0 Å³", "elastic_dipole_eV": {"HSE06": [9.3, 9.3, 14.4, 1.9, 1.9, 0.0], "DD-r²SCAN": [9.7, 9.7, 14.8, 2.0, 2.0, 0.0], "r²SCAN": [9.3, 9.3, 14.2, 1.9, 1.9, 0.0]}, "relaxation_volume_Å3": {"HSE06": 7.2, "DD-r²SCAN": 7.0, "r²SCAN": 7.1}, "relaxation_volume_with_the_Fermi_level_at_the_conduction_band_Å3": {"HSE06": -0.7, "DD-r²SCAN": -0.8, "r²SCAN": -0.8}, "slopes_of_the_formation_energy": {"meV_per_%_of_biaxial_strain": {"(0 0 1)": {"HSE06": -98, "DD-r²SCAN": -103, "r²SCAN": -98}}, "meV_per_%_of_strain_under_uniaxial_stress": {"[1 0 0], [0 1 0]": {"HSE06": -46, "DD-r²SCAN": -49, "r²SCAN": -47}}}}], "levels": [{"transition": "(0/-2)", "notes": ["These charges' lowest forms are different centres, on unlike sites, along unlike axes or with their parts exchanged. So this level and its shifts hold only if the defect can move from one to the other."], "above_the_valence_band_eV": {"HSE06": 3.45, "DD-r²SCAN": 4.17, "r²SCAN": 2.52}, "growth_of_its_distance_from_the_valence_band_meV_per_GPa": {"HSE06": 17, "DD-r²SCAN": 17, "r²SCAN": 17}, "growth_of_its_distance_from_the_conduction_band_meV_per_GPa": {"HSE06": 8, "DD-r²SCAN": 7, "r²SCAN": 8}}], "agreement_of_the_methods": "Each of the defect's volumes and slopes has 3 methods. Of the 10 that aren't close to zero, they agree on every sign, and their range is a median 6% of the largest size. They agree on the order of the charges' volumes.", "series_in_HSE06": {"hydrostatic_pressure": {"volume_change_%": [-1.5, 0.0, 1.5], "pressure_GPa": [3.61, 0.0, -3.33], "band_gap_eV": [7.323, 7.238, 7.152], "charge_0": {"change_in_formation_energy_meV": [32, 0, -42], "mean_distance_from_N_to_its_1_nearest_N_Å": [1.502, 1.506, 1.509]}, "charge_-2": {"change_in_formation_energy_meV": [154, 0, -160], "mean_distance_from_N_to_its_1_nearest_Si_Å": [1.63, 1.637, 1.644]}, "(0/-2)_between_different_centres_above_the_valence_band_eV": [3.511, 3.45, 3.391]}, "biaxial_strain_on_(0 0 1)": {"strain_%": [-2.0, -1.0, 0.0, 1.0, 2.0], "stress_GPa": [-9.11, -4.33, 0.0, 3.88, 7.31], "volume_change_per_unit_strain": 1.39, "band_gap_eV": [7.374, 7.32, 7.238, 7.15, 7.062], "rise_of_the_valence_top_beyond_its_mean_slope_meV": [-2, 1, 0, 5, 11], "charge_0": {"change_in_formation_energy_meV": [-89, -39, 0, 27, 36], "mean_distance_from_N_to_its_1_nearest_N_Å": [1.496, 1.502, 1.506, 1.508, 1.509]}, "charge_-2": {"change_in_formation_energy_meV": [196, 94, 0, -109, -222], "mean_distance_from_N_to_its_1_nearest_Si_Å": [1.628, 1.632, 1.637, 1.641, 1.645]}, "(0/-2)_between_different_centres_above_the_valence_band_eV": [3.592, 3.517, 3.45, 3.382, 3.321]}, "uniaxial_stress_along_[1 0 0]_unless_another_is_named": {"strain_%": [-1.0, 0.0, 1.0], "stress_GPa": [-4.05, 0.0, 3.74], "volume_change_per_unit_strain": 0.66, "band_gap_eV": [7.277, 7.238, 7.197], "charge_0": {"direction": ["[0 1 0]", null, "[1 0 0]"], "change_in_formation_energy_meV": [-46, 0, -12], "mean_distance_from_N_to_its_1_nearest_N_Å": [1.505, 1.506, 1.508]}, "charge_-2": {"change_in_formation_energy_meV": [45, 0, -52], "mean_distance_from_N_to_its_1_nearest_Si_Å": [1.635, 1.637, 1.639]}, "(0/-2)_between_different_centres_above_the_valence_band_eV": [3.495, 3.45, 3.43]}}, "run_times": ["HSE06 relaxation and search for lower states of the perfect supercell, in the DFT code (180 atoms): 38 s on one H200.", "HSE06 relaxation and search for lower states, in the DFT code, 2 runs (180 atoms): 43 to 47 s each on one H100.", "HSE06 relaxations and searches for lower states under strain of the perfect supercell, in the DFT code, 4 runs (180 atoms): 69 to 143 s each on one H200.", "HSE06 relaxations and searches for lower states under strain, in the DFT code, 2 runs (180 atoms): 278 to 279 s each on one H100.", "DD-r²SCAN relaxation and search for lower states of the perfect supercell, in the DFT code (180 atoms): 55 s on one H200.", "DD-r²SCAN relaxation and search for lower states, in the DFT code, 2 runs (180 atoms): 62 to 63 s each on one H100.", "r²SCAN relaxation and search for lower states of the perfect supercell, in the DFT code (180 atoms): 201 s on 16 vCPUs (AMD EPYC).", "r²SCAN relaxation and search for lower states, in the DFT code, 2 runs (180 atoms): 379 to 383 s each on 16 vCPUs (AMD EPYC 9755, Intel Xeon Platinum 8488C)."]}